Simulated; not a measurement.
{"formula": "Bi7O4(PO4)4", "space_group": "P-1", "property": "magnetic ground state among collinear orders", "method": {"name": "r²SCAN", "program": "dft", "known_error": "On insulators without a U in our tests, it told rightly whether a magnet has a net moment or is an antiferromagnet in 124 of 135, missed measured ordered moments by 0.4 μB on average, and gave an order to 9 of 22 that really have none. Its competing phases and elements may have used any of our builds. Put on one zero, their energies agreed within 0.13 meV per atom in nine of ten, but about one magnetic run in fifty ended in another state."}, "notes": ["The moments are spins alone, and a site's is that within a sphere whose radius is about 0.4 of its atom's shortest bond.", "A label such as Bi2 counts that element's sites, in the structure's order.", "The values leave out spin–orbit coupling.", "The ground state's band edges weren't searched for again with spin–orbit coupling, so its gap with that may be too wide. The ground state's two gaps alone don't show whether spin–orbit coupling has inverted the bands.", "With spin–orbit coupling a gap in r²SCAN is usually too narrow, unless the bands are inverted, so it needn't be nearer the real one than the gap without."], "caution": "Some of these results are doubtful; see the notes after them.", "structure": {"cell": {"a": 6.948, "b": 7.644, "c": 9.188, "alpha": 106.5, "beta": 95.97, "gamma": 110.35}, "sites": [["Bi", "1a", 0, 0, 0], ["Bi", "2i", 0.1708, 0.6944, 0.66], ["Bi", "2i", 0.3424, 0.1351, 0.5078], ["Bi", "2i", 0.4443, 0.8019, 0.087], ["P", "2i", 0.0525, 0.271, 0.7526], ["P", "2i", 0.3504, 0.3968, 0.2557], ["O", "2i", 0.0663, 0.8109, 0.4208], ["O", "2i", 0.0951, 0.817, 0.1486], ["O", "2i", 0.1369, 0.2504, 0.2711], ["O", "2i", 0.1373, 0.4995, 0.8144], ["O", "2i", 0.2318, 0.1952, 0.7559], ["O", "2i", 0.302, 0.9261, 0.9194], ["O", "2i", 0.3471, 0.321, 0.0809], ["O", "2i", 0.3599, 0.6089, 0.3104], ["O", "2i", 0.463, 0.986, 0.6422], ["O", "2i", 0.4677, 0.6168, 0.6438]], "relaxed_in": "r²SCAN", "starting_structure": "a guess, made by putting other elements into another crystal's structure, and relaxing or resizing it with learned potentials"}, "values": {"magnetic_order": "antiferromagnetic", "kind_of_order_is_decided_in_this_method": true, "net_moment_μB_per_formula_unit": 0.0, "site_moments_μB": {"Bi2": [0.07, -0.07], "O6": [0.06, -0.06], "O9": [0.03, -0.03], "O10": [0.01, -0.01]}, "list_of_orders": [{"order": "the ground state's order (spins opposed in all of the O6–O6 pairs at 2.66 Å, all at 4.97 Å and none of the Bi2–Bi2 pairs at 6.87 Å)", "energy_meV_per_magnetic_atom": -1.4}, {"order": "spins opposed in none of the O6–O6 pairs at 2.66 Å, all at 4.97 Å and none of the Bi2–Bi2 pairs at 6.87 Å", "energy_meV_per_magnetic_atom": -1.3}, {"order": "spins opposed in none of the O6–O6 pairs at 2.66 Å, all at 4.97 Å and all of the Bi2–Bi2 pairs at 6.87 Å", "energy_meV_per_magnetic_atom": -1.2}, {"order": "parallel spins", "energy_meV_per_magnetic_atom": 0}]}, "ground_state": {"method": "r²SCAN", "program": "dft", "energy_above_hull_meV_per_atom": 20}, "notes_on_the_results": {"notes": ["By their coarse meshes of k-points, the list's energies can be several meV off.", "Spins are parallel out to 2.38 Å, and opposed in all of the O6–O6 pairs at 2.66 Å and in none of the Bi2–Bi2 pairs at 3.43 Å. Each spin is spread over several atoms or lies between them. The spin density's absolute value adds up to 1.08 μB per formula unit, and the moments within atomic spheres, without their signs, to 0.38. The state that counts as parallel spins has a net moment of 1.00 μB per formula unit.", "This is the lowest state found from 24 collinear starts. The list's distances and energies, per magnetic atom, are from rougher runs with fewer k-points, on the structure relaxed from parallel spins. With the full k-points, and relaxed only where that promised a gain, this state lies 1.2 meV per magnetic atom below parallel spins. Relaxing this order promised next to no gain, so its structure is the one to which the parallel start relaxed. Most of the moment lies outside the spheres of the atoms that count as magnetic, so these energies aren't couplings between those atoms' spins. The list leaves out the starts that lost their opposed spins, or that were compared only on other k-points, and some higher states. The atoms that count as magnetic here are 2/7 of the Bi and 1/10 of the O.", "Where a spin is spread over several atoms, as here, the gap in r²SCAN was typically about half of HSE06's in our tests.", "Another opposed order of its spins, which wasn't relaxed, may lie as low, and would have somewhat different moments and bands."]}}